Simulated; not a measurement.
{"material": "amorphous Si₉₁Mg₉ oxynitride with 16% N", "family": "silicate, aluminate and oxynitride glasses", "design": {"Al": 0, "Mg": 9, "Sr": 0, "La": 0, "Y": 0, "Sc": 0, "Ta": 0, "Ti": 0, "nitrogen": 16}, "nominal_atomic_percent": {"Si": 32.87, "Mg": 3.25, "O": 53.66, "N": 10.22}, "method": "One small cell of this glass, which a learned potential quenched from the melt. r²SCAN in the DFT code relaxed the atoms without spin, in a cell whose volume the potential had set, and HSE06 was run on the result. A gap lies between a cell's highest filled and lowest empty levels at Γ, so tail and defect states count. The formation energy is from the elements' crystals and O₂ and N₂ molecules, with no correction. The quench is many orders of magnitude faster than any real melt's, and the glass has no hydrogen or pores, so a deposited film may be denser or lighter. This composition may crystallise, unmix or lose nitrogen when it is really melted.", "check_against_measurements": "None of these values has been checked against measurements.", "atoms_in_the_cell": {"Mg": 2, "N": 8, "O": 42, "Si": 26}, "shows_crystalline_order": false, "formation_energy_ev_per_atom": -2.523, "r2scan_gap_ev": 4.209, "hse06_gap_ev": 5.185, "relaxation": {"converged": true, "steps": 8, "energy_change_ev": -0.096, "largest_force_left_ev_per_angstrom": 0.012}, "structure_from_the_learned_potential": {"cubic_cell_side_angstrom": 10.218, "positions_angstrom": {"Mg": [[9.647, 6.856, 9.561], [5.122, 9.477, 5.378]], "N": [[3.528, 3.204, 10.034], [3.559, 9.219, 6.67], [8.179, 0.423, 7.736], [0.683, 1.36, 3.105], [10.157, 5.923, 7.809], [7.131, 9.752, 5.203], [9.104, 1.755, 5.283], [6.61, 9.592, 10.197]], "O": [[9.27, 5.26, 0.237], [4.44, 3.345, 7.149], [7.992, 1.571, 10.06], [3.19, 1.738, 2.073], [1.347, 6.617, 5.329], [1.466, 0.678, 5.717], [3.058, 1.394, 7.933], [8.073, 7.203, 4.427], [8.2, 4.549, 5.002], [1.802, 9.057, 8.7], [4.361, 8.029, 9.017], [6.135, 7.36, 0.808], [7.009, 8.006, 8.367], [5.126, 3.302, 4.539], [0.184, 3.811, 3.83], [0.804, 7.833, 0.44], [1.302, 3.828, 8.831], [8.957, 3.085, 1.835], [1.471, 0.005, 0.881], [6.578, 1.999, 6.239], [4.148, 1.189, 5.558], [2.561, 6.839, 7.624], [7.907, 5.37, 2.475], [1.261, 3.387, 1.33], [6.988, 3.922, 0.331], [2.682, 9.734, 3.135], [0.281, 3.85, 6.329], [5.912, 5.675, 4.03], [4.425, 4.144, 2.203], [3.283, 5.136, 4.304], [9.094, 3.091, 8.283], [5.627, 2.065, 8.966], [9.688, 9.455, 4.428], [9.296, 8.86, 9.454], [0.172, 0.828, 9.227], [1.532, 6.552, 2.747], [3.295, 7.81, 1.369], [7.79, 8.969, 2.559], [5.232, 9.156, 2.542], [5.636, 1.961, 1.286], [3.608, 7.616, 4.021], [2.23, 5.607, 0.342]], "Si": [[2.91, 0.541, 6.515], [4.21, 2.752, 1.368], [1.2, 6.443, 6.904], [4.714, 4.611, 3.729], [6.598, 2.362, 0.033], [7.557, 5.705, 4.006], [6.533, 8.825, 1.556], [0.213, 2.908, 2.483], [9.018, 1.542, 8.784], [1.985, 0.677, 2.236], [1.924, 6.936, 1.2], [8.291, 4.46, 1.185], [2.422, 6.471, 4.103], [5.856, 8.115, 9.569], [3.107, 8.36, 8.011], [5.099, 2.5, 5.906], [7.755, 0.865, 6.077], [2.023, 4.025, 0.038], [4.103, 2.512, 8.55], [3.719, 8.59, 2.707], [0.021, 4.2, 7.906], [0.693, 9.534, 9.82], [7.815, 9.388, 8.883], [8.151, 8.845, 4.189], [9.457, 3.482, 5.129], [0.168, 0.724, 4.656]]}}, "structure_relaxed_by_dft": {"cubic_cell_side_angstrom": 10.218, "positions_angstrom": {"Mg": [[9.649, 6.86, 9.581], [5.144, 9.545, 5.434]], "N": [[3.52, 3.21, 10.042], [3.558, 9.264, 6.675], [8.172, 0.43, 7.75], [0.681, 1.354, 3.1], [10.163, 5.928, 7.808], [7.155, 9.738, 5.203], [9.097, 1.754, 5.278], [6.61, 9.564, 10.209]], "O": [[9.284, 5.241, 0.209], [4.443, 3.37, 7.153], [8.004, 1.588, 10.081], [3.203, 1.733, 2.085], [1.342, 6.549, 5.315], [1.443, 0.682, 5.729], [3.054, 1.427, 7.937], [8.09, 7.187, 4.448], [8.191, 4.532, 4.983], [1.792, 9.081, 8.689], [4.365, 8.037, 8.998], [6.098, 7.346, 0.804], [7.018, 8.017, 8.366], [5.206, 3.323, 4.558], [0.188, 3.801, 3.842], [0.801, 7.82, 0.451], [1.268, 3.797, 8.833], [8.974, 3.092, 1.823], [1.48, 0.012, 0.866], [6.55, 1.946, 6.258], [4.117, 1.235, 5.551], [2.55, 6.873, 7.591], [7.947, 5.396, 2.451], [1.272, 3.403, 1.351], [6.996, 3.926, 0.336], [2.674, 9.725, 3.125], [0.272, 3.852, 6.338], [5.928, 5.699, 3.988], [4.436, 4.139, 2.223], [3.309, 5.103, 4.339], [9.059, 3.105, 8.276], [5.629, 2.088, 8.968], [9.702, 9.446, 4.424], [9.292, 8.879, 9.481], [0.18, 0.868, 9.213], [1.553, 6.468, 2.727], [3.277, 7.794, 1.359], [7.784, 8.916, 2.56], [5.22, 9.13, 2.554], [5.63, 1.972, 1.281], [3.579, 7.591, 4.004], [2.205, 5.605, 0.299]], "Si": [[2.892, 0.582, 6.517], [4.211, 2.761, 1.374], [1.207, 6.4, 6.894], [4.743, 4.612, 3.743], [6.599, 2.373, 0.035], [7.579, 5.703, 3.984], [6.523, 8.807, 1.561], [0.214, 2.911, 2.487], [9.01, 1.563, 8.794], [1.987, 0.676, 2.232], [1.913, 6.917, 1.187], [8.31, 4.456, 1.17], [2.423, 6.422, 4.092], [5.859, 8.106, 9.566], [3.103, 8.382, 8.004], [5.096, 2.521, 5.92], [7.76, 0.858, 6.082], [2.003, 4.018, 0.033], [4.106, 2.538, 8.555], [3.705, 8.567, 2.699], [10.213, 4.205, 7.913], [0.686, 9.564, 9.811], [7.809, 9.406, 8.908], [8.167, 8.825, 4.192], [9.455, 3.484, 5.129], [0.163, 0.724, 4.653]]}}, "run_times": ["a learned potential's quench at 7 K/ps in LAMMPS, 4 melts to a run, 4 runs (396 to 404 atoms): 5,007 to 5,083 s each on 4 vCPUs (AMD EPYC).", "a learned potential's quench of 6 small cells in LAMMPS (80 atoms): 309 s on 4 vCPUs (AMD EPYC).", "r²SCAN relaxation, 6 runs (78 to 80 atoms): 28 to 64 s each on 16 vCPUs (AMD EPYC, Intel Xeon).", "r²SCAN single point, 6 runs (78 to 80 atoms): 4 to 19 s each on 16 vCPUs (AMD EPYC, Intel Xeon).", "HSE06 single point, 6 runs (78 to 80 atoms): 11 to 39 s each on 16 vCPUs (AMD EPYC, Intel Xeon)."]}